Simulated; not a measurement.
{"material": "P-43m Cu₃TaTe₄(110) on Fm-3m KBr(110)", "family": "junctions of semiconductors and insulators", "design": {"substrate": "KBr", "film": "Cu3TaTe4", "fit": 1}, "method": "One abrupt interface between two stoichiometric slabs in vacuum, at 0 K, with the film strained to the substrate. Indices are on the axes of each space group's standard setting. Each crystal was relaxed beforehand in r²SCAN+rVV10 in VASP. The learned potential PET-MAD ranked its faces and endings, and with D3 chose the arrangement, and but for magnetic metals and some other magnets set the film's thinning and inner displacements and each slab's far face, which DFT holds as they are. r²SCAN+rVV10 in our DFT code (PAW, 480 eV, dipole correction) relaxed up to 6 Å on each side of the interface, and the same atoms of each slab alone, for up to three pairs of endings. The values are those of the pair with the highest work of separation less the cost of its two cuts, which is the potential's less what the bare slabs gain in DFT. That pair's bare film is then compared, by its shape, with a table, made once beforehand, of the substrates that this library's calculations relaxed for the same cut of its face. Here the most like of them lies clearly above the lowest in a cell that tiles this one, of those with no more paired anions. So the film is also started from that lowest slab, strained to fit, and relaxed and run in the same way as the search's. It ends 0.09 J/m² lower, so the work of separation, the film's bare levels and the dipole are that film's. The field that carries the film's band edges to the interface in the joined cell is still fitted with the search's own film. Band edges are those of the unstrained bulk crystals in HSE06, plus any spin–orbit shift, lined up by the atoms' potentials in each slab's middle, and followed to the interface along any field there. The spin–orbit shifts of KBr and Cu₃TaTe₄ are from r²SCAN in VASP.", "check_against_measurements": {"summary": "The valence offsets were compared with published measurements on 103 pairs, whatever face was measured, and the conduction offsets on 40, many of them derived from measured gaps. They were 0.91 and 0.93 eV off (root mean square). Half of the valence offsets were within 0.38 eV, but 19 missed by over 1 eV, and the worst by 3.9 eV. Sorted afterwards, those with a face that is said to be made neutral by a partly filled plane, or with a warning of a field, did no better than predicting no change, and those with a gap of over 6 eV were about 1.2 eV off. The work and the dipole are unchecked. About a fifth of the library was added after this comparison: most of its magnets, ordered alloys and semimetals, every crystal of over 24 atoms, and those with Pr, Nd or a noble gas.", "properties": {"valence offset": {"bar": "missed, with a mean error in a change of 0.92 eV, against a bar of 0.35 and 1.76 for predicting no change", "least_change_taken_as_resolved": "0.95 eV"}, "conduction offset": {"bar": "missed, with a mean error in a change of 0.70 eV, against a bar of 0.35 and 1.42 for predicting no change", "least_change_taken_as_resolved": "0.95 eV"}}}, "known_limit": "Our DFT code often warns that a k-mesh, which is shifted off Γ, lacks the crystal's symmetry. For 107 bulk crystals with that warning, the HSE06 gaps were within 0.1 eV of VASP's. Its effect on the slabs is untested.", "warnings": ["Nothing tests how far the two crystals would react in time, or whether this interface could be grown. Other faces, endings or oxygen contents can give very different values."], "caution": "Some of these results are doubtful; see the notes after them.", "substrate": {"formula": "KBr", "space_group": "Fm-3m", "lattice_lengths_A": [6.545, 6.545, 6.545], "face": "(110)", "cells_in_the_ending": 1, "outer_planes_before_relaxing": "KBr, KBr at 2.3 Å", "on_the_relaxed_bare_face": "each element's outermost atom lies at a depth of 0.0 Å for Br and 0.1 Å for K", "hse06_gap_eV": 5.52, "r2scan_rvv10_gap_without_spin_orbit_coupling_eV": 5.05, "spin_orbit_coupling_included": true, "bare_ionisation_energy_eV": 6.5, "bare_electron_affinity_eV": 0.99}, "film": {"formula": "Cu3TaTe4", "space_group": "P-43m", "lattice_lengths_A": [5.907, 5.907, 5.907], "face": "(110)", "cells_in_the_ending": 1, "outer_planes_before_relaxing": "CuTe, CuTaTe₂ at 2.2 Å (the cut goes through a plane of Cu₂Te₂, and leaves it partly filled, with CuTe)", "on_the_relaxed_bare_face": "each element's outermost atom lies at a depth of 0.0 Å for Te, 2.1 Å for Cu and 2.1 Å for Ta", "note": "The lattice lengths are the unstrained crystal's, and the bare levels the strained film's.", "hse06_gap_eV": 1.63, "r2scan_rvv10_gap_without_spin_orbit_coupling_eV": 1.26, "spin_orbit_coupling_included": true, "bare_ionisation_energy_eV": 5.91, "bare_electron_affinity_eV": 4.27}, "fit": "2 cells of Cu₃TaTe₄(110) on 3 of KBr(110), with [1-10] along [1-1-2], in 90.9 Å² and 144 atoms; the film is strained by −4.0% and −4.0% in the plane and +3.2% along its normal", "values": {"valence_offset_eV": 2.59, "conduction_offset_eV": -1.29, "work_of_separation_J_per_m2": 0.42, "shortest_distance_across_A": 2.32, "interface_dipole_eV": null, "alignment": "straddling (type I), with the lower conduction edge in Cu₃TaTe₄ and the higher valence edge in Cu₃TaTe₄"}, "standard_errors": {}, "definitions": {"valence_offset_eV": "The film's valence edge less the substrate's.", "conduction_offset_eV": "The film's conduction edge less the substrate's.", "work_of_separation_J_per_m2": "The energy to part the interface into two relaxed slabs, with the film still strained.", "shortest_distance_across_A": "The shortest distance between an atom of the substrate and one of the film.", "interface_dipole_eV": "How far joining raises the film's levels against the substrate's, from where a common vacuum level puts them."}, "search": ["the learned potential PET-MAD, with D3's dispersion, relaxed 32 placings, and has a work of separation of 0.56 J/m² for this one, against its own bare slabs", "KBr ends, before relaxing and in one cell of its face, in KBr, KBr at 2.3 Å", "Cu₃TaTe₄ ends, before relaxing and in one cell of its face, in CuTe, CuTaTe₂ at 2.2 Å (the cut goes through a plane of Cu₂Te₂, and leaves it partly filled, with CuTe)"], "other_endings": [], "bonding": "shortest distance across 2.32 Å (Cu–Br, the film's atom first); contacts within 1.17 times their covalent radii and 0.7 Å of both atoms' shortest: Cu–Br 3.3 per nm² at 2.32–2.71 Å, Te–K 6.6 per nm² at 3.24–3.80 Å", "structure": {"cell_A": [[4.628, 6.545, 0.0], [-9.256, 6.545, 0.0], [0.0, 0.0, 57.6]], "symbols": "K Br K Br K Br K Br K Br K Br K Br K Br K Br K Br K Br K Br K Br K Br K Br K Br K Br K Br K Br K Br K Br K Br K Br K Br Te Cu Cu Ta Te Te Te Cu Cu Te Cu Ta Te Te Te Cu Cu Te Cu Ta Te Te Te Cu Cu Te Cu Ta Te Te Te Cu Cu Te Cu Ta Te Te Te Cu Cu Te Cu Ta Te Te Cu Te Te Cu Cu Ta Te Te Te Cu Cu Te Cu Ta Te Te Te Cu Cu Te Cu Ta Te Te Te Cu Cu Te Cu Ta Te Te Te Cu Cu Te Cu Ta Te Te Te Cu Cu Te Cu Ta Te Te Cu Te", "substrate_atoms": 48, "positions_from_the_learned_potential_A": [[-2.32, 9.81, 6.87], [-2.3, 6.54, 6.81], [0.01, 6.55, 9.04], [-4.63, 9.82, 9.08], [-2.31, 9.82, 11.4], [-2.31, 6.55, 11.4], [-4.63, 6.55, 13.72], [-0.0, 9.82, 13.72], [-2.31, 9.82, 16.03], [-2.31, 6.55, 16.03], [-4.63, 6.55, 18.35], [-4.63, 9.82, 18.35], [-2.28, 9.79, 20.58], [-2.34, 6.58, 20.68], [-5.31, 5.91, 23.37], [-3.46, 10.71, 23.34], [2.31, 3.27, 6.87], [-6.93, 6.54, 6.81], [-4.62, 6.55, 9.04], [-0.0, 3.27, 9.08], [2.31, 3.27, 11.4], [-6.94, 6.55, 11.4], [0.0, 0.0, 13.72], [-4.63, 9.82, 13.72], [2.31, 3.27, 16.03], [-6.94, 6.55, 16.03], [0.0, 0.0, 18.35], [-0.0, 3.27, 18.35], [-6.97, 9.78, 20.74], [-6.92, 6.58, 20.65], [-0.41, 0.36, 23.55], [-0.32, 3.39, 22.74], [-2.32, 3.27, 6.87], [2.33, 6.54, 6.81], [-9.25, 6.55, 9.04], [-4.63, 3.27, 9.08], [-2.31, 3.27, 11.4], [2.31, 6.55, 11.4], [0.0, 6.55, 13.72], [-0.0, 3.27, 13.72], [-2.31, 3.27, 16.03], [2.31, 6.55, 16.03], [0.0, 6.55, 18.35], [-4.63, 3.27, 18.35], [-2.41, 3.31, 20.52], [2.44, 6.51, 20.72], [0.13, 6.47, 22.81], [-4.05, 2.95, 23.34], [-4.58, 12.34, 50.79], [-7.01, 6.71, 50.17], [-1.1, 9.79, 48.59], [-3.42, 11.44, 48.54], [-5.5, 5.82, 48.42], [-3.48, 8.83, 48.59], [-6.93, 9.05, 46.39], [-4.46, 9.73, 46.38], [-6.84, 6.49, 46.34], [-4.66, 12.3, 46.35], [-3.4, 6.53, 44.2], [-5.73, 8.18, 44.2], [-3.24, 9.08, 44.2], [-5.75, 5.54, 44.2], [-4.63, 12.32, 42.09], [-6.81, 6.49, 42.04], [-4.5, 9.77, 42.05], [-6.95, 9.04, 42.01], [-1.09, 9.8, 39.89], [-3.42, 11.46, 39.89], [-5.56, 5.8, 39.89], [-3.44, 8.81, 39.89], [-6.95, 9.04, 37.78], [-4.5, 9.76, 37.73], [-6.81, 6.49, 37.74], [-4.63, 12.31, 37.7], [-3.4, 6.53, 35.58], [-5.73, 8.18, 35.58], [-3.24, 9.08, 35.58], [-5.75, 5.54, 35.58], [-4.63, 12.32, 33.47], [-6.81, 6.49, 33.42], [-4.5, 9.77, 33.43], [-6.95, 9.04, 33.38], [-1.09, 9.8, 31.27], [-3.42, 11.46, 31.27], [-5.56, 5.8, 31.27], [-3.44, 8.81, 31.27], [-7.1, 9.04, 29.1], [-4.67, 9.78, 29.23], [-6.84, 6.49, 29.14], [-4.66, 12.32, 29.09], [-3.44, 6.54, 27.18], [-5.73, 8.14, 27.02], [-3.25, 9.11, 27.21], [-5.77, 5.52, 27.03], [-4.46, 9.56, 25.08], [-6.83, 8.87, 24.71], [0.05, 9.06, 50.79], [-2.38, 3.43, 50.17], [3.53, 6.52, 48.59], [1.21, 8.17, 48.54], [-0.87, 2.54, 48.42], [1.15, 5.56, 48.59], [-2.3, 5.77, 46.39], [0.17, 6.46, 46.38], [-2.21, 3.22, 46.34], [-0.03, 9.03, 46.35], [1.22, 3.26, 44.2], [-1.1, 4.91, 44.2], [1.39, 5.8, 44.2], [-1.13, 2.27, 44.2], [-0.0, 9.04, 42.09], [-2.18, 3.22, 42.04], [0.13, 6.49, 42.05], [-2.32, 5.77, 42.01], [3.54, 6.53, 39.89], [1.21, 8.18, 39.89], [-0.93, 2.53, 39.89], [1.19, 5.54, 39.89], [-2.32, 5.77, 37.78], [0.13, 6.49, 37.73], [-2.18, 3.22, 37.74], [-0.0, 9.04, 37.7], [1.22, 3.26, 35.58], [-1.1, 4.91, 35.58], [1.39, 5.8, 35.58], [-1.13, 2.27, 35.58], [-0.0, 9.04, 33.47], [-2.18, 3.22, 33.42], [0.13, 6.49, 33.43], [-2.32, 5.77, 33.38], [3.54, 6.53, 31.27], [1.21, 8.18, 31.27], [-0.93, 2.53, 31.27], [1.19, 5.54, 31.27], [-2.19, 5.7, 29.22], [0.26, 6.48, 29.05], [-2.12, 3.15, 29.02], [0.03, 9.03, 29.07], [1.19, 3.23, 26.8], [-1.08, 5.0, 26.91], [1.42, 5.8, 26.83], [-1.25, 2.36, 26.66], [-2.09, 3.69, 24.6], [-2.3, 6.21, 24.92]], "relaxed_positions_A": [[-2.32, 9.81, 6.87], [-2.3, 6.54, 6.81], [0.01, 6.55, 9.04], [-4.63, 9.82, 9.08], [-2.31, 9.82, 11.4], [-2.31, 6.55, 11.4], [-4.63, 6.55, 13.72], [0.0, 9.82, 13.72], [-2.31, 9.82, 16.03], [-2.31, 6.55, 16.03], [-4.63, 6.55, 18.35], [-4.63, 9.82, 18.35], [-2.27, 9.78, 20.6], [-2.34, 6.58, 20.66], [-5.32, 5.9, 23.39], [-3.5, 10.74, 23.32], [2.31, 3.27, 6.87], [-6.93, 6.54, 6.81], [-4.62, 6.55, 9.04], [-0.0, 3.27, 9.08], [2.31, 3.27, 11.4], [-6.94, 6.55, 11.4], [0.0, 0.0, 13.72], [-4.63, 9.82, 13.72], [2.31, 3.27, 16.03], [-6.94, 6.55, 16.03], [0.0, 0.0, 18.35], [0.0, 3.27, 18.35], [-6.94, 9.77, 20.75], [-6.9, 6.57, 20.63], [-0.43, 0.38, 23.54], [-0.29, 3.38, 22.71], [-2.32, 3.27, 6.87], [2.33, 6.54, 6.81], [-9.25, 6.55, 9.04], [-4.63, 3.27, 9.08], [-2.31, 3.27, 11.4], [2.31, 6.55, 11.4], [0.0, 6.55, 13.72], [0.0, 3.27, 13.72], [-2.31, 3.27, 16.03], [2.31, 6.55, 16.03], [0.0, 6.55, 18.35], [-4.63, 3.27, 18.35], [-2.4, 3.3, 20.54], [2.45, 6.5, 20.69], [0.16, 6.45, 22.79], [-4.08, 2.94, 23.33], [-4.59, 12.33, 50.79], [-7.02, 6.7, 50.16], [-1.11, 9.79, 48.58], [-3.43, 11.44, 48.53], [-5.51, 5.81, 48.42], [-3.49, 8.83, 48.59], [-6.94, 9.04, 46.39], [-4.47, 9.73, 46.37], [-6.85, 6.49, 46.33], [-4.67, 12.3, 46.35], [-3.42, 6.53, 44.2], [-5.74, 8.18, 44.2], [-3.25, 9.07, 44.19], [-5.77, 5.54, 44.2], [-4.64, 12.31, 42.08], [-6.82, 6.49, 42.04], [-4.51, 9.76, 42.04], [-6.96, 9.04, 42.0], [-1.1, 9.8, 39.89], [-3.43, 11.45, 39.88], [-5.57, 5.8, 39.88], [-3.45, 8.81, 39.89], [-6.96, 9.04, 37.77], [-4.51, 9.76, 37.73], [-6.82, 6.49, 37.73], [-4.64, 12.31, 37.69], [-3.42, 6.53, 35.58], [-5.74, 8.18, 35.57], [-3.25, 9.07, 35.57], [-5.77, 5.54, 35.58], [-4.64, 12.31, 33.46], [-6.82, 6.49, 33.42], [-4.51, 9.76, 33.42], [-6.96, 9.04, 33.38], [-1.1, 9.8, 31.27], [-3.43, 11.45, 31.26], [-5.57, 5.8, 31.26], [-3.45, 8.81, 31.27], [-7.09, 9.04, 29.12], [-4.66, 9.79, 29.21], [-6.86, 6.5, 29.15], [-4.68, 12.32, 29.08], [-3.45, 6.54, 27.14], [-5.74, 8.14, 27.03], [-3.25, 9.09, 27.2], [-5.78, 5.52, 27.03], [-4.47, 9.6, 25.1], [-6.83, 8.88, 24.73], [0.04, 9.06, 50.79], [-2.39, 3.43, 50.16], [3.52, 6.51, 48.58], [1.2, 8.16, 48.53], [-0.88, 2.54, 48.42], [1.13, 5.56, 48.59], [-2.32, 5.77, 46.39], [0.15, 6.45, 46.37], [-2.22, 3.22, 46.33], [-0.04, 9.02, 46.35], [1.21, 3.25, 44.2], [-1.11, 4.91, 44.2], [1.38, 5.8, 44.19], [-1.14, 2.27, 44.2], [-0.01, 9.04, 42.08], [-2.19, 3.21, 42.04], [0.12, 6.49, 42.04], [-2.33, 5.76, 42.0], [3.53, 6.53, 39.89], [1.2, 8.18, 39.88], [-0.94, 2.53, 39.88], [1.18, 5.54, 39.89], [-2.33, 5.77, 37.77], [0.12, 6.49, 37.73], [-2.19, 3.22, 37.73], [-0.02, 9.04, 37.69], [1.21, 3.25, 35.58], [-1.11, 4.91, 35.57], [1.38, 5.8, 35.57], [-1.14, 2.27, 35.58], [-0.01, 9.04, 33.46], [-2.19, 3.21, 33.42], [0.12, 6.49, 33.42], [-2.33, 5.76, 33.38], [3.53, 6.53, 31.27], [1.2, 8.18, 31.26], [-0.94, 2.53, 31.26], [1.18, 5.54, 31.27], [-2.22, 5.71, 29.2], [0.21, 6.48, 29.06], [-2.15, 3.17, 29.03], [0.02, 9.04, 29.06], [1.2, 3.25, 26.84], [-1.08, 5.0, 26.91], [1.41, 5.81, 26.84], [-1.22, 2.35, 26.7], [-2.14, 3.66, 24.67], [-2.28, 6.19, 24.9]], "largest_force_eV_per_A": 0.036}, "notes_on_the_results": {"warnings": ["In the slab of Cu₃TaTe₄, the elements' potentials have shifted from the bulk's by amounts that differ by 0.30 eV, and their mean places its edges.", "Cu₃TaTe₄'s bare levels, and so the dipole, are those of its partly filled plane, and may be far from a real surface's. So may the line-up, where the crystals hardly bond.", "The joined cell has rearranged, moving an atom of Br in KBr by 1.5 Å and an atom of Cu in Cu₃TaTe₄ by 3.6 Å, and another search could end elsewhere.", "Alone, the slab of Cu₃TaTe₄ has rearranged, moving an atom of Cu by 3.4 Å. Its bare levels are that slab's, and the work is measured against it.", "The joined cell is the search's own, and wasn't started again from the lower bare film, so it may not be the lowest. A lower one would have a higher work, and could have another line-up and dipole.", "The comparison with measurements had each search's own bare slabs and joined cell, so it doesn't test a work that is found this way."], "why_null": "Values of interface_dipole_eV that aren't known to be sound are left out."}, "run_times": ["structure search with the learned potential PET-MAD and D3 (144 atoms): 305 s on 16 vCPUs (AMD EPYC).", "r²SCAN+rVV10 potentials and edges of a bulk crystal in our DFT code, 2 runs (2 to 8 atoms): 4 to 8 s each on 16 vCPUs (AMD EPYC).", "HSE06 band edges of a bulk crystal in our DFT code, 2 runs (2 to 8 atoms): 13 to 18 s each on 16 vCPUs (AMD EPYC, Intel Xeon).", "r²SCAN+rVV10 relaxation of a slab in our DFT code, 3 runs (48 to 144 atoms): 28 to 379 s each on 16 vCPUs (AMD EPYC).", "r²SCAN+rVV10 single point of a slab in our DFT code, 3 runs (48 to 144 atoms): 21 to 445 s each on 16 vCPUs (AMD EPYC, Intel Xeon).", "r²SCAN+rVV10 relaxation of the film that starts from the table's slab in our DFT code (96 atoms): 146 s on 16 vCPUs (Intel Xeon).", "r²SCAN+rVV10 single point of the film that starts from the table's slab in our DFT code (96 atoms): 266 s on 16 vCPUs (Intel Xeon).", "HSE06 band edges of KBr, at listed points and over the zone, in our DFT code (2 atoms): 7 s on 16 vCPUs (AMD EPYC).", "HSE06 band edges of Cu₃TaTe₄, at listed points and over the zone, in our DFT code (8 atoms): 28 s on 16 vCPUs (AMD EPYC)."]}